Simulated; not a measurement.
{"formula": "FrF5", "space_group": "C2/c", "property": "electric field gradients and quadrupole couplings", "method": {"name": "r²SCAN", "program": "dft", "known_error": "In our tests on 74 crystals, 83 quadrupole couplings of various elements lay typically 10% from the measured ones, and within 25% four times in five, though small ones can be far off."}, "notes": ["The gradients are for atoms at rest. Vzz is the tensor's principal value of largest size. A site's number counts its element's sites in the structure's order.", "We haven't compared a gradient at Fr with measurement, so the known error doesn't cover it.", "The values leave out spin–orbit coupling.", "The remaining notes are on the crystal's structure and ground state.", "Nearly all the compounds of Fr from which the hull is built are copies of like elements' compounds, so a missing competing phase is likelier than usual.", "The gap of a halide in r²SCAN is typically 25 to 35% too narrow, by our tests.", "With spin–orbit coupling a gap in r²SCAN is usually too narrow, so it needn't be nearer the real one than the gap without."], "caution": "The crystal's structure or ground state is in some doubt; see the notes after the results.", "values": {"sites": {"Fr": {"Vzz_1e21_V_per_m2": -11.8, "asymmetry": 0.73}, "F1": {"Vzz_1e21_V_per_m2": 14.7, "asymmetry": 0.24, "Vzz_axis": "at 18° to its shortest bond (to F)"}, "F2": {"Vzz_1e21_V_per_m2": 50.4, "asymmetry": 0.03, "Vzz_axis": "towards a neighbouring F"}, "F3": {"Vzz_1e21_V_per_m2": 61.3, "asymmetry": 0.02, "Vzz_axis": "towards a neighbouring F"}}}, "structure": {"cell": {"a": 5.956, "b": 6.67, "c": 11.766, "beta": 108.76}, "sites": [["Fr", "4e", 0, 0.0617, 0.25], ["F", "4e", 0, 0.6097, 0.25], ["F", "8f", 0.1857, 0.2892, 0.9343], ["F", "8f", 0.2269, 0.3487, 0.4766]], "relaxed_in": "r²SCAN", "starting_structure": "a guess, made by putting other elements into another crystal's structure, with its cell estimated from like compounds, by learned potentials and a fit to DFT's volumes"}, "ground_state": {"method": "r²SCAN", "program": "dft", "energy_above_hull_meV_per_atom": 44, "magnetic_order": "none"}, "notes_on_the_results": {"notes": ["By Löwdin's projections, F1's p orbital along the axis of Vzz holds 1.68 electrons, and the two across it 1.95 each on average; F2's p orbital along the axis of Vzz holds 1.18 electrons, and the two across it 1.99 each on average; F3's p orbital along the axis of Vzz holds 1.05 electrons, and the two across it 2.00 each on average. These counts move charge from anions to cations, so they compare only between sites with like neighbours, and to about 0.03 electron. In our tests such counts followed large changes of a gradient, but not always those of about 10%.", "The remaining notes are on the crystal's structure and ground state.", "Started from a learned potential's guess instead, DFT relaxes the crystal into another form, with space group I4/mmm and 18.11 Å³ per atom, which is 22 meV per atom lower, and which the energy above the hull doesn't count."]}, "run_times": {"this_property": ["r²SCAN single point with electric field gradients (12 atoms, 196 k-points): 26 s on 4 vCPUs (Intel Xeon).", "r²SCAN single point (12 atoms, 196 k-points): 31 s on 4 vCPUs (Intel Xeon).", "Together these used 3.8 vCPU-minutes."]}}